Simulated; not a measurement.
{"reaction": "Ru(cymene)(chd) + OH → Ru(cyclo[C(C(CH3)2)CHCHC(CH3)CHCH])(chd) + H2O", "what": "Abstraction in the gas: OH takes H from C.", "abbreviations": {"cymene": "p-cymene, C10H14", "chd": "1,3-cyclohexadiene, C6H8"}, "about": "One reaction of two uncharged molecules in the gas. The first is a precursor for atomic layer or chemical vapour deposition, a fragment of one or the product of its earlier exchanges, and the other a co-reactant, etchant, by-product or radical that it may meet. Such reactions run where doses overlap, and are only analogues of those on a surface. The reaction was listed by rule, so the same pair may react faster in another way, and its molecules may never have been made. Each is taken as a monomer, though some, such as BH3 and many of Al's, dimerise. Formulas show which atoms are joined, and no multiple bonds.", "method": {"program": "PySCF 2.15.1, in Gaussian basis sets with density fitting. Elements beyond Kr have scalar-relativistic core potentials, and lighter ones no relativity.", "search": "The learned potential OrbMol-v2 searched each molecule's shapes, conformers and spins. It sought the path from random guesses with the bonds half made, and by drawing the free molecules together, and followed each saddle down on both sides. Isomers of one complex are taken to interconvert freely.", "structures": "The lowest few forms of each molecule and the lowest path's saddles were relaxed in ωB97X-D3(BJ), in def2-TZVP with def2-SVP on C and H. So were that path's intermediates, and the reactants' complex and the deepest one where the potential binds them by over 34 kJ/mol, in one whole spin. That functional also gave the harmonic vibrations (by finite differences), the dipoles, the Mayer bond orders and the Hirshfeld charges, whose free atoms are spherical, spin-restricted Hartree–Fock ones.", "energies": "Single points on those structures in def2-TZVPD, with no counterpoise correction. ωB97M-V is the main method, and each molecule has the spin that is lowest in it. Open shells are unrestricted, and so is a singlet saddle, pair's complex or molecule with a partly filled d shell, where ωB97X-D3(BJ) finds that lower. Those states were tested for stability only in that functional, from which the others start. The d⁰ molecules of Cr, Ru and Os were tested too, unless a doubt says otherwise, but are taken as open shells only where all four functionals prefer that by 8 kJ/mol or more, since exact exchange favours it. Other singlet molecules are restricted and untested. r²SCAN has no exact exchange, and usually puts barriers too low. Spin–orbit coupling is left out, but for the levels of free O, OH and halogen atoms, which are from separate first-order PBE0 runs in our DFT code.", "thermal_terms": "Ideal gases at 1 bar, of rigid rotors with unscaled harmonic vibrations, each in one conformer. The entropy of modes under about 100 cm⁻¹ is damped by Grimme's formula. All the methods share these terms.", "rates": "Transition-state theory from the free reactants over each saddle, with Eckart's tunnelling. That is in series with their meeting, as hard spheres 5 Å across, and with the products' parting, by detailed balance with such a meeting (or for a single product, with its falling apart at kT/h). They're forward rates, in the limit of high pressure, with any complex in a steady state. An error of 10 kJ/mol changes one eightfold at 300 °C. The shared entropies' error can be tenfold too, and isn't in the spread."}, "known_errors": ["Against measurements on small molecules, ωB97M-V missed three of our five marks. Its reaction enthalpies are off by 7 kJ/mol on average (8%) in 27 cases with no transition metal, which passed, and by 20 (24%) in 14 with one, which missed. Its 16 rates of abstraction are off threefold on average, which passed. Its 12 other rates are off twentyfold, and their changes between like cases by 106%, which missed. The worst are its only two of transition metals: Ti(NMe2)4 with NH3 is ten million times too slow, for no known reason, and Fe(CO)4 with H2, which changes spin, 20,000 times too fast. Its 20 activation energies are off by 7 kJ/mol (42%), which missed. In that order CCSD(T), which lacks that Ti case, is off by 6%, 16%, elevenfold, eightfold and 21%. Four more cases have no calculated rate. Nearly all the rates are of silanes and germanes, and none is of Mo, W, Ru, Rh or Ir, nor of an exchange between centres, a silylation, an addition to an oxo or a transfer of O.", "In 47 random cases with a rate, most of them small, a separate search from other random starts gave one over ten times higher in 1 (2%), by 300,000 times, and over ten times lower in 2.", "DFT refines only the potential's lowest saddle for a stage, unless that fails. "], "molecules": {"Ru(cymene)(chd)": {"spin": "singlet", "reacting_bonds": ["C–H 1.10 Å, order 0.92"], "charges_e": ["Ru +0.32", "C -0.03"], "dipole_D": 2.34, "symmetry_number": 1}, "OH": {"spin": "doublet", "dipole_D": 1.75, "symmetry_number": 1}, "Ru(cyclo[C(C(CH3)2)CHCHC(CH3)CHCH])(chd)": {"spin": "doublet", "charges_e": ["Ru +0.33"], "dipole_D": 1.87, "symmetry_number": 1}, "H2O": {"spin": "singlet", "reacting_bonds": ["O–H 0.96 Å, order 1.00"], "dipole_D": 2.05, "symmetry_number": 2}}, "reaction_enthalpy_at_298_K_kJ_mol": {"ωB97M-V": -119.2, "PW6B95-D3(BJ)": -131.4, "PBE0-D3(BJ)": -129.5, "r²SCAN-D4": -137.1, "range": "17.9 kJ/mol, 14% of their mean size", "signs": "agree"}, "of_which_zero_point_kJ_mol": -3.8, "reaction_entropy_at_298_K_J_mol_K": 18.2, "ωB97M-V_reaction_free_energy_at_1_bar_kJ_mol": {"100 °C": -125.8, "200 °C": -127.4, "300 °C": -129.0, "400 °C": -130.5}, "paths": [{"whole_spin": "doublet", "tries": 224, "path": "The lowest found. A lower one may exist.", "stages": [{"saddle_between": "the reactants' complex and the products' complex, by descents on the potential, whose saddle is like this one", "imaginary_mode_cm-1": "1568i", "enthalpy_over_the_free_reactants_at_298_K_kJ_mol": {"ωB97M-V": -43.1, "PW6B95-D3(BJ)": -50.8, "PBE0-D3(BJ)": -56.9, "r²SCAN-D4": -81.8, "range": "38.7 kJ/mol, 67% of their mean size", "signs": "agree"}, "of_which_zero_point_kJ_mol": -3.2, "entropy_at_298_K_J_mol_K": -145.7, "parting": ["C–H 1.41 Å, order 0.45"], "forming": ["O–H 1.24 Å, order 0.46"], "other_bonds_between_the_two": ["Ru–O 2.14 Å, order 0.45"], "charge_on_the_first_reactants_atoms_e": 0.15, "spin_on_them": 0.94, "structure_Å": "Ru 0.00 0.00 0.00; C -3.26 0.23 -0.92; H -4.11 0.91 -1.14; H -3.49 -0.29 0.02; H -3.22 -0.52 -1.72; C -1.97 1.00 -0.82; C -1.53 1.54 0.42; H -2.13 1.41 1.32; C -0.30 2.24 0.49; H 0.02 2.61 1.46; C 0.42 2.66 -0.69; C 1.78 3.10 -0.60; H 2.07 1.71 -0.62; C 2.28 3.63 0.73; H 3.37 3.81 0.68; H 2.12 2.91 1.55; H 1.81 4.58 1.03; C 2.43 3.73 -1.82; H 2.30 3.14 -2.74; H 3.52 3.83 -1.66; H 2.04 4.75 -2.03; C -0.15 2.24 -1.94; H 0.35 2.50 -2.87; C -1.23 1.35 -1.97; H -1.56 0.96 -2.94; C -0.87 -1.90 0.30; H -1.84 -2.15 -0.13; C -0.76 -1.21 1.55; H -1.64 -0.94 2.13; C 0.57 -0.77 1.86; H 0.66 -0.07 2.70; C 1.76 -1.69 1.66; H 1.86 -2.37 2.53; H 2.67 -1.07 1.63; C 1.62 -2.49 0.35; H 2.50 -2.32 -0.29; H 1.57 -3.57 0.55; C 0.37 -2.05 -0.40; H 0.29 -2.42 -1.44; O 2.01 0.48 -0.57; H 2.24 0.12 -1.43"}], "lowest_complexes_found": [{"what": "the reactants' complex", "enthalpy_over_the_free_reactants_at_298_K_kJ_mol": {"ωB97M-V": -138.5, "PW6B95-D3(BJ)": -134.2, "PBE0-D3(BJ)": -131.1, "r²SCAN-D4": -147.8, "range": "16.7 kJ/mol, 12% of their mean size", "signs": "agree"}, "entropy_at_298_K_J_mol_K": -118.7, "parting": ["C–H 1.10 Å, order 0.92"], "forming": ["O–H 2.53 Å, order 0.00"], "other_bonds_between_the_two": ["Ru–O 1.96 Å, order 0.81"], "charge_on_the_first_reactants_atoms_e": 0.31, "spin_on_them": 0.97}]}], "rates": {"°C": [100, 200, 300, 400], "log10_rate_constant_cm3_per_molecule_and_s": {"ωB97M-V": [-9.3, -9.4, -9.8, -10.1], "PW6B95-D3(BJ)": [-9.3, -9.2, -9.4, -9.7], "PBE0-D3(BJ)": [-9.3, -9.2, -9.2, -9.4], "r²SCAN-D4": [-9.3, -9.2, -9.2, -9.1], "range": [0.0, 0.2, 0.6, 1.0]}, "ωB97M-V_log10_chance_per_collision": [0.0, -0.2, -0.6, -1.0], "ωB97M-V_limited_at_300_°C_by": "a saddle", "ωB97M-V_tunnelling_factor_at_the_highest_saddle": [1.0, 1.0, 1.0, 1.0]}, "doubts": ["Some of these results are doubtful; see the notes after them."], "notes_on_the_results": {"doubts": ["Its highest saddle lies below the free reactants in electronic energy, where transition-state theory overstates the rate. No barrier was sought on the way into the complex before it."]}, "run_times": ["search over shapes, conformers and spins, with the learned potential OrbMol-v2, 2 runs (38 to 39 atoms): 340 to 399 s each on 16 vCPUs (AMD EPYC).", "ωB97X-D3(BJ) relaxations and vibrations, and single points in four functionals, in PySCF, 2 runs (38 to 39 atoms): 9,993 to 14,735 s each on 16 vCPUs (AMD EPYC).", "search over shapes, conformers and spins, with the learned potential OrbMol-v2, 2 runs (2 to 3 atoms): 9 to 13 s each on 4 vCPUs (Intel Xeon).", "ωB97X-D3(BJ) relaxations and vibrations, and single points in four functionals, in PySCF, 2 runs (2 to 3 atoms): 7 to 18 s each on 4 vCPUs (AMD EPYC).", "search for a reaction's path, with the learned potential OrbMol-v2, 2 runs (41 atoms): 4,358 to 5,075 s each on 16 vCPUs (AMD EPYC).", "ωB97X-D3(BJ) saddle search and vibrations, and single points in four functionals, in PySCF (41 atoms): 17,116 s on 16 vCPUs (AMD EPYC).", "ωB97X-D3(BJ) relaxation of a complex, its vibrations, and single points in four functionals, in PySCF (41 atoms): 19,256 s on 16 vCPUs (AMD EPYC)."]}